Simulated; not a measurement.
{"formula": "Na2Ra2UO2S4", "space_group": "P-1", "property": "orbital make-up of the electronic states", "method": {"name": "r²SCAN, with Löwdin's projections of the states", "program": "our DFT code", "known_error": "In our tests on 61 crystals, our DFT code and VASP agreed within 0.05 eV on a centre and 1 point on a share nine times in ten, but another choice of orbitals often changes a share by 10 to 60% of itself, and typically moves a centre by 0.1 eV, or by 0.3 for an early metal's d and 0.7 for a metal's p."}, "notes": ["Our DFT code projects the states on free atoms' orbitals, made orthogonal by Löwdin's method, and our own script averages over energy, so counts and shares are approximate.", "A shell's centre is the mean energy of the middle 80% of its filled states, over all its element's atoms, and its marks are the means around their 10% and 90% points. Its count includes its share of the bonds, so a formally empty shell has one too.", "What a shell has below the lowest energy that is counted, as in the 2s bands of N, O and F, is left out, so its count can be short.", "Energies are from the valence-band top, and states are counted down to −12 eV. A shell may have gaps between its marks, so its centre is a mean and needn't be a level. Weight in a distant band can pull a mark far out, and the centre too.", "In reality the 5f states of U are much changed by spin–orbit coupling and by correlation, which are left out, so their figures are only a rough guide.", "The shares of the highest filled and the lowest empty state are means over any states that are degenerate with them. Those within 0.3 eV can differ, since a flatter band nearby can outweigh that state.", "The rest of the states lies in shells that aren't named, such as most elements' outer s, or in no orbital, as between the atoms. Most metals' empty p shells aren't projected on, so their neighbours' counts and shares take in part of that weight.", "The empty d shell of Ra is projected on for the shares, and not for the counts.", "The d shells of Ra and U are wide enough to take in part of the neighbours' states, so their weight in the filled states can be too high.", "The remaining notes are on the crystal's structure and ground state.", "Nearly all the compounds of Ra from which the hull is built are copies of like elements' compounds, so a missing competing phase is likelier than usual.", "The gap in r²SCAN is typically 20 to 30% too narrow, by our tests."], "values": {"filled_shells": {"U 6d": {"electrons_per_atom": 2.4, "centre_eV": -4.14, "lower_mark_eV": -11.0, "upper_mark_eV": -1.5}, "U 5f": {"electrons_per_atom": 2.7, "centre_eV": -1.99, "lower_mark_eV": -3.5, "upper_mark_eV": -0.5}, "O 2p": {"electrons_per_atom": 4.6, "centre_eV": -3.69, "lower_mark_eV": -4.4, "upper_mark_eV": -2.0}, "S 3p": {"electrons_per_atom": 5.0, "centre_eV": -0.99, "lower_mark_eV": -2.1, "upper_mark_eV": -0.2}}, "shares_within_0.3_eV_of_the_valence_band_top_percent": {"S 3p": 87, "O 2p": 3, "Ra 6d": 3, "U 5f": 3, "U 6d": 1, "the rest": 3}, "shares_within_0.3_eV_of_the_conduction_band_bottom_percent": {"U 5f": 97, "S 3p": 1, "Ra 6d": 1}, "shares_of_the_highest_filled_state_percent": {"S 3p": 94, "Ra 6d": 3, "the rest": 2}, "shares_of_the_lowest_empty_state_percent": {"U 5f": 98, "Ra 6d": 2}}, "structure": {"cell": {"a": 6.597, "b": 6.73, "c": 6.824, "alpha": 81.03, "beta": 67.33, "gamma": 74.58}, "sites": [["Na", "2i", 0.1049, 0.4098, 0.2135], ["Ra", "2i", 0.4165, 0.8059, 0.3199], ["U", "1a", 0, 0, 0], ["O", "2i", 0.224, 0.0914, 0.0492], ["S", "2i", 0.107, 0.2014, 0.6162], ["S", "2i", 0.3079, 0.6646, 0.8322]], "relaxed_in": "r²SCAN", "starting_structure": "a guess, made by putting other elements into another crystal's structure, with its cell estimated from like compounds, by learned potentials and a fit to DFT's volumes"}, "ground_state": {"method": "r²SCAN", "program": "our DFT code", "energy_above_hull_meV_per_atom": 0, "magnetic_order": "none"}, "run_times": {"this_property": ["Our DFT code, r²SCAN single point with density of states, 2 runs (11 atoms, 80 k-points, 810-point k-mesh for the density of states): 58 to 76 s each on 16 vCPUs (Intel Xeon).", "Of these, the runs added for the analysis of the shells (methods run: r²SCAN) used 15 vCPU-minutes.", "Of these, the runs added for the analysis of the band edges (methods run: r²SCAN) used 20 vCPU-minutes.", "A calculation may also rest on runs that weren't added for it."]}}